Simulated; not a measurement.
{"material": "Fm-3m Yb(110) on Pm-3m Sr₃BiN(110)", "family": "metals on semiconductors and insulators", "design": {"substrate": "Sr3BiN", "film": "Yb", "fit": 1}, "method": "One abrupt interface between two stoichiometric slabs in vacuum, at 0 K, with the film strained to the substrate. Indices are on the axes of each space group's standard setting. Each crystal was relaxed beforehand in r²SCAN+rVV10 in VASP. The learned potential PET-MAD ranked its faces and endings, and with D3 chose the arrangement, and but for magnetic metals and some other magnets set the film's thinning and inner displacements and each slab's far face, which DFT holds as they are. r²SCAN+rVV10 in our DFT code (PAW, 480 eV, dipole correction) relaxed up to 6 Å on each side of the interface, and the same atoms of each slab alone, for up to three pairs of endings. The values are those of the pair with the highest work of separation less the cost of its two cuts, which is the potential's. Band edges are those of the unstrained bulk crystals in HSE06, plus any spin–orbit shift, lined up by the atoms' potentials in each slab's middle, and followed to the interface along any field there. The spin–orbit shifts of Sr₃BiN are HSE06's own, on that build. They're how far the whole zone's edges move, against the mean potential, when the coupling is turned on.", "check_against_measurements": {"summary": "The barriers were compared with published measurements on 249 pairs, whatever face was measured and with a pair's two barriers related by its measured gap, and were 0.45 eV off for electrons and 0.53 for holes (root mean square), with the largest misses on wide gaps. Their differences between two substrates under one metal beat predicting none, though for electrons only narrowly without the gaps of over 5 eV, but those between two metals on one substrate didn't: they were 0.44 eV off against 0.38, though 70% of those measured at 0.2 eV or more had the right sign. The works were compared with those of 62 pairs, mostly from liquid drops on ceramics or glass and then raised by 28% (the median by which the solid metals' calculated surface energies exceed their liquids' measured surface tensions), and were 0.76 J/m² too high on average, most of all on nitrides, SiC and diamond, and their differences were worse than predicting none (1.04 against 0.54 J/m²). The dipole is unchecked. Where two metals' barriers were calculated to differ by 0.65 eV or more, the measured difference was typically a third of that, so a ranking of metals is the calculation's, and may not hold in real contacts. The 25 electron barriers that were calculated at 0.6 eV or less, with 1.5 eV or more for holes, were 0.5 eV too low on average. About a fifth of the library was added after this comparison: most of its magnets, ordered alloys and semimetals, every crystal of over 24 atoms, and those with Pr, Nd or a noble gas. Eleven electron barriers with those metals, seven of them Cr's, were then 0.77 eV off, or 0.43 without Cr on BN, which was 2.2 eV too low. Three more were stopped unfinished.", "properties": {"electron barrier": {"bar": "missed, with an error in a change of substrate of 0.63 eV, against a bar of 0.40 and 1.31 for predicting no change", "least_change_taken_as_resolved": "0.65 eV"}, "hole barrier": {"bar": "missed, with an error in a change of substrate of 0.80 eV, against a bar of 0.40 and 1.71 for predicting no change", "least_change_taken_as_resolved": "0.8 eV"}}, "failed": {"a barrier's change between two metals on one substrate": "an error of 0.44 eV, against a bar of 0.40 and 0.38 for predicting no change", "work of separation": "an error in a change of 1.04 J/m², against a bar of 0.45 and 0.54 for predicting no change"}}, "known_limit": "Against measurements of liquid metals on crystals with a gap, this method's works of separation did worse than predicting no change. They are those of ideal, clean faces, and can be many times the measured ones, above all on diamond, SiC and nitrides.", "warnings": ["Nothing tests how far the two crystals would react in time, or whether this interface could be grown. Other faces, endings or oxygen contents can give very different values."], "caution": "Some of these results are doubtful; see the notes after them.", "substrate": {"formula": "Sr3BiN", "space_group": "Pm-3m", "lattice_lengths_A": null, "face": "(110)", "cells_in_the_ending": 1, "outer_planes_before_relaxing": "Sr, SrBiN at 1.8 Å (the cut goes through a plane of Sr₂, and leaves it partly filled, with Sr)", "on_the_relaxed_bare_face": "each element's outermost atom lies at a depth of 0.0 Å for Sr, 1.4 Å for N and 1.5 Å for Bi", "hse06_gap_eV": 0.58, "r2scan_rvv10_gap_without_spin_orbit_coupling_eV": 0.55, "spin_orbit_coupling_included": true, "bare_ionisation_energy_eV": 1.78, "bare_electron_affinity_eV": 1.21}, "film": {"formula": "Yb", "space_group": "Fm-3m", "lattice_lengths_A": null, "face": "(110)", "cells_in_the_ending": 1, "outer_planes_before_relaxing": "Yb, Yb at 1.9 Å", "note": "The lattice lengths are the unstrained crystal's, and the bare levels the strained film's.", "bare_work_function_eV": 2.87}, "fit": null, "values": {"electron_barrier_eV": 0.67, "hole_barrier_eV": -0.1, "work_of_separation_J_per_m2": 0.74, "shortest_distance_across_A": 3.37, "interface_dipole_eV": 0.99}, "standard_errors": {"electron_barrier_eV": 0.2, "hole_barrier_eV": 0.2, "interface_dipole_eV": 0.2}, "definitions": {"electron_barrier_eV": "The substrate's conduction edge less the Fermi level.", "hole_barrier_eV": "The Fermi level less the substrate's valence edge.", "work_of_separation_J_per_m2": "The energy to part the interface into two relaxed slabs, with the film still strained.", "shortest_distance_across_A": "The shortest distance between an atom of the substrate and one of the film.", "interface_dipole_eV": "How far joining raises the film's levels against the substrate's, from where a common vacuum level puts them.", "standard_errors": "Rough allowances for tied endings, a field in a slab, charge in r²SCAN's bands or a semimetal's gap on the k-mesh. They aren't statistical, and leave out the method's own error."}, "search": ["the learned potential PET-MAD, with D3's dispersion, relaxed 32 placings, and has a work of separation of 0.75 J/m² for this one", "Sr₃BiN ends, before relaxing and in one cell of its face, in Sr, SrBiN at 1.8 Å (the cut goes through a plane of Sr₂, and leaves it partly filled, with Sr)", "the potential has no spin, and was given Ca in place of Yb"], "other_endings": [], "bonding": "shortest distance across 3.37 Å (Yb–Bi, the film's atom first); contacts within 1.17 times their covalent radii and 0.7 Å of both atoms' shortest: Yb–Bi 2.6 per nm² at 3.37 Å, Yb–Sr 15.6 per nm² at 3.88–4.25 Å", "structure": {"cell_A": [[5.209, 0.0, 0.0], [0.0, 7.367, 0.0], [0.0, 0.0, 50.4]], "symbols": "Sr Sr Bi N Sr Sr Sr Bi N Sr Sr Sr Bi N Sr Sr Sr Bi N Sr Sr Sr Bi N Sr Sr Sr Bi N Sr Yb Yb Yb Yb Yb Yb Yb Yb Yb Yb Yb Yb Yb Yb", "substrate_atoms": 30, "positions_from_the_learned_potential_A": [[2.6, 2.09, 7.36], [0.0, 7.15, 8.69], [0.0, 3.57, 8.89], [2.6, 0.22, 8.76], [2.61, 5.4, 10.42], [2.61, 1.71, 10.77], [0.0, 3.68, 12.45], [0.0, 0.0, 12.45], [2.6, 3.68, 12.45], [2.6, 1.84, 14.29], [2.6, 5.53, 14.29], [0.0, 0.0, 16.13], [0.0, 3.68, 16.13], [2.6, 0.0, 16.13], [2.6, 5.53, 17.97], [2.6, 1.84, 17.97], [0.0, 3.68, 19.82], [0.0, 0.0, 19.82], [2.6, 3.68, 19.82], [2.6, 1.84, 21.66], [2.6, 5.53, 21.66], [5.21, 0.03, 23.49], [5.21, 3.62, 23.47], [2.6, 7.36, 23.47], [2.6, 5.35, 25.13], [2.6, 1.66, 25.56], [5.2, 3.47, 27.17], [5.2, 7.21, 27.13], [2.6, 3.78, 27.01], [2.6, 5.48, 28.66], [5.21, 0.63, 43.04], [2.6, 2.47, 41.0], [5.2, 0.63, 39.04], [2.6, 2.47, 37.0], [5.2, 0.64, 34.93], [2.6, 2.41, 32.94], [5.2, 0.62, 30.39], [5.21, 4.31, 43.04], [2.6, 6.15, 41.0], [5.2, 4.32, 39.04], [2.6, 6.15, 37.0], [5.2, 4.31, 35.08], [2.6, 6.2, 32.98], [5.2, 4.28, 31.34]], "relaxed_positions_A": [[2.6, 2.09, 7.36], [0.0, 7.15, 8.69], [0.0, 3.57, 8.89], [2.6, 0.22, 8.76], [2.61, 5.4, 10.42], [2.61, 1.71, 10.77], [0.0, 3.68, 12.45], [0.0, 0.0, 12.45], [2.6, 3.68, 12.45], [2.6, 1.84, 14.29], [2.6, 5.53, 14.29], [0.0, 0.0, 16.13], [0.0, 3.68, 16.13], [2.6, 0.0, 16.13], [2.6, 5.53, 17.97], [2.6, 1.84, 17.97], [0.0, 3.68, 19.82], [0.0, 0.0, 19.82], [2.6, 3.68, 19.82], [2.6, 1.84, 21.66], [2.6, 5.53, 21.66], [5.21, 0.02, 23.5], [5.21, 3.62, 23.49], [2.6, 7.36, 23.51], [2.6, 5.37, 25.18], [2.6, 1.66, 25.57], [5.21, 3.46, 27.2], [5.21, 7.21, 27.2], [2.6, 3.8, 27.06], [2.6, 5.53, 28.71], [5.21, 0.63, 42.42], [2.6, 2.48, 40.38], [5.21, 0.64, 38.43], [2.6, 2.48, 36.39], [5.2, 0.65, 34.48], [2.6, 2.49, 32.76], [5.21, 0.67, 30.46], [5.21, 4.32, 42.42], [2.6, 6.16, 40.38], [5.21, 4.32, 38.43], [2.6, 6.16, 36.39], [5.2, 4.32, 34.76], [2.6, 6.22, 32.82], [5.21, 4.38, 31.35]], "largest_force_eV_per_A": 0.044}, "notes_on_the_results": {"warnings": ["Sr₃BiN's bare levels, and so the dipole, are those of its partly filled plane, and may be far from a real surface's. So may the line-up, where the crystals hardly bond.", "The Fermi level has reached r²SCAN's own valence band, whose carriers hold it back, so the barriers are less sure. The edges are read just behind the relaxed atoms.", "A negative barrier's size isn't reliable, since the edges were corrected after the charge had settled, and the k-mesh misses the band's extremum. It means that there is little or no barrier, and that the other is about the gap.", "The comparison with measurements had no search of the whole zone, and took every spin–orbit shift from r²SCAN, so it doesn't test how the edges of Sr₃BiN are found here."], "why_null": "Values of lattice_lengths_A and fit that aren't known to be sound are left out."}, "run_times": ["structure search with the learned potential PET-MAD and D3 (44 atoms): 78 s on 16 vCPUs (AMD EPYC).", "r²SCAN+rVV10 potentials and edges of a bulk crystal in our DFT code (5 atoms): 5 s on 16 vCPUs (AMD EPYC).", "HSE06 band edges of a bulk crystal in our DFT code (5 atoms): 6 s on 16 vCPUs (AMD EPYC).", "r²SCAN+rVV10 relaxation of a slab in our DFT code, 2 runs (14 to 44 atoms): 131 to 696 s each on 16 vCPUs (AMD EPYC).", "r²SCAN+rVV10 single point of a slab in our DFT code, 2 runs (14 to 44 atoms): 87 to 296 s each on 16 vCPUs (AMD EPYC, Intel Xeon).", "r²SCAN+rVV10 relaxation of a slab in our DFT code (30 atoms): 41 s on 16 vCPUs (AMD EPYC).", "r²SCAN+rVV10 single point of a slab in our DFT code (30 atoms): 23 s on 16 vCPUs (AMD EPYC).", "HSE06 band edges of Sr₃BiN, at listed points and over the zone, in our DFT code (5 atoms): 8 s on 16 vCPUs (AMD EPYC).", "HSE06 band edges of Sr₃BiN over the zone, without and with spin–orbit coupling, each started from r²SCAN, in our DFT code (5 atoms): 65 s on 16 vCPUs (Intel Xeon)."]}